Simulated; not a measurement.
{"formula": "Sr5Si3H", "space_group": "I4/mcm", "property": "magnetic ground state among collinear orders", "method": {"name": "r²SCAN", "program": "dft", "known_error": "On metals with no moment on V to Ni or in an f shell in our tests, it told rightly whether a magnet has a net moment or is an antiferromagnet in 4 of 7, gave moments to 7 of 18 that have no magnetic order, and made weak magnets' moments several times too large. Its competing phases and elements may have used any of our builds. Put on one zero, their energies agreed within 0.13 meV per atom in nine of ten, but about one magnetic run in fifty ended in another state."}, "notes": ["The moments are spins alone, and a site's is that within a sphere whose radius is about 0.4 of its atom's shortest bond.", "A label such as Sr1 counts that element's sites, in the structure's order."], "caution": "Some of these results are doubtful; see the notes after them.", "structure": {"cell": {"a": 8.092, "c": 15.639}, "sites": [["Sr", "4c", 0, 0, 0], ["Sr", "16l", 0.17, 0.67, 0.1497], ["Si", "4a", 0, 0, 0.25], ["Si", "8h", 0.3953, 0.8953, 0], ["H", "4b", 0, 0.5, 0.25]], "relaxed_in": "r²SCAN", "starting_structure": "a guess, made by putting other elements into another crystal's structure, and relaxing or resizing it with learned potentials"}, "values": {"magnetic_order": "ferromagnetic", "kind_of_order_is_decided_in_this_method": false, "net_moment_μB_per_formula_unit": 0.98, "magnetisation_T": 0.044, "site_moments_μB": {"Sr1": 0.07, "Si1": 0.07, "Si2": 0.09}, "spin_polarisation_at_fermi_level_percent": -72, "list_of_orders": [{"order": "parallel spins", "energy_meV_per_magnetic_atom": 0}, {"order": "no moments", "energy_meV_per_magnetic_atom": 7.5}]}, "ground_state": {"method": "r²SCAN", "program": "dft", "energy_above_hull_meV_per_atom": 2}, "notes_on_the_results": {"notes": ["By their coarse meshes of k-points, the list's energies can be several meV off.", "The polarisation is averaged over about 0.1 eV, and is negative since it favours the minority spin.", "The magnetic order is undecided, since a rougher run with opposed spins, which are slight within the atomic spheres, ended near or below parallel spins and wasn't followed up. The values are for the lowest of the other states. DFT often gives a metal weak moments that the real one lacks, so this one's may not be real.", "No state is clearly lower than this one, of those found from seven collinear starts. The list's distances and energies, per magnetic atom, are from rougher runs with fewer k-points, on the structure relaxed from parallel spins. With the full k-points, and relaxed only where that promised a gain, the best other state lies 8.5 meV per magnetic atom higher. One rougher run, whose opposed spins are slight within the atomic spheres, ended 1.7 meV per magnetic atom above parallel spins, and isn't counted among the other states. So parallel spins may lead by less or not at all. The atoms that count as magnetic here are 1/5 of the Sr and all of the Si.", "The majority spin has a gap of 0.83 eV, with the Fermi level within 0.05 eV of its lower edge."]}}